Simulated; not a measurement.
{"formula": "SrAu5Al", "space_group": "I-4m2", "property": "orbital make-up of the electronic states", "method": {"name": "r²SCAN, with Löwdin's projections of the states", "program": "our DFT code", "known_error": "In our tests on 61 crystals, our DFT code and VASP agreed within 0.05 eV on a centre and 1 point on a share nine times in ten, but another choice of orbitals often changes a share by 10 to 60% of itself, and typically moves a centre by 0.1 eV, or by 0.3 for an early metal's d and 0.7 for a metal's p."}, "notes": ["Our DFT code projects the states on free atoms' orbitals, made orthogonal by Löwdin's method, and our own script averages over energy, so counts and shares are approximate.", "A shell's centre is the mean energy of the middle 80% of its filled states, over all its element's atoms, and its marks are the means around their 10% and 90% points. Its count includes its share of the bonds, so a formally empty shell has one too.", "Energies are from the Fermi level, and states are counted down to −12 eV, or −17 for Al 3p. A shell may have gaps between its marks, so its centre is a mean and needn't be a level. Weight in a distant band can pull a mark far out, and the centre too.", "Densities of states are of both spins, and are converged to about 5%, except beside narrow peaks and in dips. Those at the Fermi level are averaged over about 0.1 eV, so beside a steep edge they take in its tail.", "The empty d shell of Sr is projected on for the shares, and not for the counts.", "The d shell of Sr is wide enough to take in part of the neighbours' states, so its weight at the Fermi level can be too high.", "These states are calculated without spin–orbit coupling, which would split Au 5d."], "caution": "Some of these results are doubtful; see the notes after them.", "structure": {"cell": {"a": 7.176, "c": 5.327}, "sites": [["Sr", "2a", 0, 0, 0], ["Au", "2c", 0, 0.5, 0.25], ["Au", "8g", 0.3045, 0.3045, 0], ["Al", "2d", 0, 0.5, 0.75]], "relaxed_in": "r²SCAN", "starting_structure": "a guess, made by putting other elements into another crystal's structure, and relaxing or resizing it with learned potentials"}, "values": {"filled_shells": {"Au 5d": {"electrons_per_atom": 9.7, "centre_eV": -4.68, "lower_mark_eV": -6.3, "upper_mark_eV": -2.9}, "Al 3p": {"electrons_per_atom": 2.5, "centre_eV": -3.94, "lower_mark_eV": -7.1, "upper_mark_eV": -0.6}}, "states_at_the_fermi_level_per_eV_per_atom": 0.31, "mean_states_per_eV_per_atom_in_ranges_from_the_fermi_level": {"−1.5 to 0 eV": 0.27, "−0.3 to 0 eV": 0.31, "0 to 0.3 eV": 0.28, "0 to 1.5 eV": 0.33}, "shares_at_the_fermi_level_percent": {"Sr 4d": 23, "Al 3p": 18, "Au 5d": 16, "the rest": 42}, "states_at_the_fermi_level_per_eV_per_atom_of_its_element": {"Sr 4d": 0.51, "Au 5d": 0.072, "Al 3p": 0.4}}, "ground_state": {"method": "r²SCAN", "program": "our DFT code", "energy_above_hull_meV_per_atom": 12, "magnetic_order": "none"}, "notes_on_the_results": {"notes": ["Within 1.5 eV of the Fermi level the density of states, per eV and atom and averaged over about 0.1 eV, is highest (0.38) at +0.55 eV. Within 1.5 eV of the Fermi level it is lowest (0.15) at −1.00 eV.", "The rest of the states lies in shells that aren't named, such as most elements' outer s, or in no orbital, as between the atoms. At the Fermi level it is so large that the named shells are a poor description. Most metals' empty p shells aren't projected on, so their neighbours' counts and shares take in part of that weight."]}, "run_times": {"this_property": ["Our DFT code, r²SCAN single point with density of states, 2 runs (7 atoms, 8×8×8 k-mesh, 15×15×15 k-mesh for the density of states): 25 to 30 s each on 16 vCPUs (AMD EPYC).", "Of these, the runs added for the analysis of the shells (methods run: r²SCAN) used 8.0 vCPU-minutes.", "Of these, the runs added for the analysis of the Fermi level (methods run: r²SCAN) used 6.7 vCPU-minutes.", "A calculation may also rest on runs that weren't added for it."]}}